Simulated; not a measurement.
{"series": "Adsorption of InMe3 on α-Al₂O₃(1-102)", "what_changes": "how the surface is ended", "about": "These values are gathered from the members' own records, and the series may have further members that aren't given here. A pair of members is compared in the methods that have both. The methods disagree on it if two put it in opposite orders, each by more than any stated margin, and it's otherwise too close to tell if one is within that margin. Signs are counted likewise. A percentage is null where the mean size is within the margin. Agreement between methods doesn't show that they're right.", "quantities": [{"quantity": "adsorption energy, in eV", "methods_and_checks": ["Plane-wave PAW DFT, with one adsorbate in a periodic slab's cell. A learned potential proposed the poses, r²SCAN+rVV10 relaxed the best, and the other functionals took its lowest structure, which they relaxed again on metals and left as it was elsewhere, so another form may be lower in them. Each value is for the lowest structure found in which the adsorbate stays whole, counted from the clean slab and the free adsorbate, and is negative for binding. A member that reacted in every start, or in effect in its lowest structure, is missing. Reactions weren't searched for and no barrier was calculated, so a member with no remark on a lower product may be only metastable too. Members can also differ in their cell, as each one's coverage shows, and unlike surfaces in their slab's thickness and in how fully they're ended."], "members": [{"member": "bare α-Al₂O₃(1-102)", "note": "0.8 per nm²; In bonded to the surface's O at 2.16 Å; its class is unchecked against measurements", "r²SCAN+rVV10": -1.84, "rev-vdW-DF2": -1.49, "RPBE-D3": -1.4, "HSE06-D3": -1.93, "ωB97M-V": -1.84}, {"member": "fluorinated α-Al₂O₃(1-102), with 8.2 terminal F and 8.2 bridging F per nm²", "note": "0.8 per nm²; In partly bonded to the surface's F at 2.53 Å; counted from a metastable form of the clean slab; its class is unchecked against measurements; its own record has a doubt. ", "r²SCAN+rVV10": -0.52, "rev-vdW-DF2": -0.39, "RPBE-D3": -0.39, "HSE06-D3": -0.56, "ωB97M-V": -0.51}, {"member": "hydroxylated α-Al₂O₃(1-102), with 4.1 terminal OH and 4.1 bridging OH per nm²", "note": "0.8 per nm²; C bonded to the surface's Al at 2.06 Å; counted from a metastable form of the clean slab; its class is unchecked against measurements", "r²SCAN+rVV10": -1.38, "rev-vdW-DF2": -1.03, "RPBE-D3": -1.05, "HSE06-D3": -1.4, "ωB97M-V": -1.36}], "agreement": {"margin": 0.05, "all methods": {"on_each_member's_sign": {"agree": 3, "disagree": 0}, "on_each_pair's_order": {"agree": 3, "disagree": 0}}, "rev-vdW-DF2 against r²SCAN+rVV10": {"on_each_member's_sign": {"agree": 3, "disagree": 0}, "on_each_pair's_order": {"agree": 3, "disagree": 0}, "mean_difference": 0.277, "mean_absolute_difference_as_percent_of_the_mean_size": 22.2, "mean_absolute_difference_in_changes_between_members_as_percent_of_their_mean_size": 16.7}, "RPBE-D3 against r²SCAN+rVV10": {"on_each_member's_sign": {"agree": 3, "disagree": 0}, "on_each_pair's_order": {"agree": 3, "disagree": 0}, "mean_difference": 0.3, "mean_absolute_difference_as_percent_of_the_mean_size": 24.1, "mean_absolute_difference_in_changes_between_members_as_percent_of_their_mean_size": 23.5}, "HSE06-D3 against r²SCAN+rVV10": {"on_each_member's_sign": {"agree": 3, "disagree": 0}, "on_each_pair's_order": {"agree": 3, "disagree": 0}, "mean_difference": -0.05, "mean_absolute_difference_as_percent_of_the_mean_size": 4.0, "mean_absolute_difference_in_changes_between_members_as_percent_of_their_mean_size": 5.3}, "ωB97M-V against r²SCAN+rVV10": {"on_each_member's_sign": {"agree": 3, "disagree": 0}, "on_each_pair's_order": {"agree": 3, "disagree": 0}, "mean_difference": 0.01, "mean_absolute_difference_as_percent_of_the_mean_size": 0.8, "mean_absolute_difference_in_changes_between_members_as_percent_of_their_mean_size": 1.5}}}]}